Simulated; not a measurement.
{"series": "Adsorption of the C2 hydrocarbons on Ru(0001), with a full layer of H in fcc hollows", "what_changes": "the order of the C–C bond", "about": "These values are gathered from the members' own records, and the series may have further members that aren't given here. A pair of members is compared in the methods that have both. The methods disagree on it if two put it in opposite orders, each by more than any stated margin, and it's otherwise too close to tell if one is within that margin. Signs are counted likewise. A percentage is null where the mean size is within the margin. Agreement between methods doesn't show that they're right.", "quantities": [{"quantity": "adsorption energy, in eV", "methods_and_checks": ["Plane-wave PAW DFT, with one adsorbate in a periodic slab's cell. A learned potential proposed the poses, r²SCAN+rVV10 relaxed the best, and the other functionals took its lowest structure, which they relaxed again on metals and left as it was elsewhere, so another form may be lower in them. Each value is for the lowest structure found in which the adsorbate stays whole, counted from the clean slab and the free adsorbate, and is negative for binding. A member that reacted in every start, or in effect in its lowest structure, is missing. Reactions weren't searched for and no barrier was calculated, so a member with no remark on a lower product may be only metastable too. Members can also differ in their cell, as each one's coverage shows, and unlike surfaces in their slab's thickness and in how fully they're ended."], "members": [{"member": "C2H6", "note": "1.0 per nm²; no bond to the surface; its class is unchecked against measurements", "r²SCAN+rVV10": -0.23, "rev-vdW-DF2": -0.2, "vdW-DF2": -0.2}, {"member": "C2H4", "note": "1.0 per nm²; no bond to the surface; its class is unchecked against measurements", "r²SCAN+rVV10": -0.23, "rev-vdW-DF2": -0.19, "vdW-DF2": -0.19}, {"member": "C2H2", "note": "1.0 per nm²; C bonded to the surface's Ru at 2.05 Å; the search also met a lower product of a reaction, at -1.98 eV in r²SCAN+rVV10; its class is unchecked against measurements", "r²SCAN+rVV10": -1.13, "rev-vdW-DF2": -1.05, "vdW-DF2": -0.09, "RPBE": -0.39}], "agreement": {"margin": 0.05, "all methods": {"on_each_member's_sign": {"agree": 3, "disagree": 0}, "on_each_pair's_order": {"agree": 0, "disagree": 2, "too_close_to_tell": 1}}, "rev-vdW-DF2 against r²SCAN+rVV10": {"on_each_member's_sign": {"agree": 3, "disagree": 0}, "on_each_pair's_order": {"agree": 2, "disagree": 0, "too_close_to_tell": 1}, "mean_difference": 0.05, "mean_absolute_difference_as_percent_of_the_mean_size": 9.4, "mean_absolute_difference_in_changes_between_members_as_percent_of_their_mean_size": 5.6}, "vdW-DF2 against r²SCAN+rVV10": {"on_each_member's_sign": {"agree": 3, "disagree": 0}, "on_each_pair's_order": {"agree": 0, "disagree": 2, "too_close_to_tell": 1}, "mean_difference": 0.37, "mean_absolute_difference_as_percent_of_the_mean_size": 69.8, "mean_absolute_difference_in_changes_between_members_as_percent_of_their_mean_size": 112.2}}}]}